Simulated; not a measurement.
{"series": "Thermal ALD from TiCpCl3 and SiH2Cl2", "what_changes": "the film or its face", "about": "These values are gathered from the members' own records, and the series may have further members that aren't given here. A pair of members is compared in the methods that have both. The methods disagree on it if two put it in opposite orders, each by more than any stated margin, and it's otherwise too close to tell if one is within that margin. Signs are counted likewise. A percentage is null where the mean size is within the margin. Agreement between methods doesn't show that they're right.", "quantities": [{"quantity": "the lowest temperature at which one dose of the precursor by itself leaves a C atom a nm² in broken ligands, in K", "methods_and_checks": ["Our own mean-field simulations of thermal ALD on one face of the film, every 25 °C from 50 to 650 °C, with rate constants from plane-wave DFT: rev-vdW-DF2's structures and vibrations, and each functional's single points. Doses are 10 Pa of the precursor for 2 s and 100 Pa of each co-reactant for 10 s. optB88-vdW is close kin to rev-vdW-DF2, and RPBE has no dispersion, which can give a molecule a false barrier to landing. The model has only the film's own surface and buries free carbon only where a quantity says so, so it can miss the decomposition that ends a real window. It assumes that by-products never return, so that an uphill cycle can run, that a dose of Si or B limits itself, and that just one layer of a compound film can react in a cycle, and mixes freely. It also assumes that H and a co-reactant's own species don't crowd the precursor's, though in DFT's layers they do. Many windows rest on that, so a note gives rev-vdW-DF2's value with shared crowding where it differs. Each cycle has its own list of steps, whose choice can change a carbon-bearing precursor's growth hundreds of times, and decide whether there is any. A full layer can jam, since a step's products need their whole size in it, which can give a false lack of growth. Growth can be very sensitive to those sizes: making one residue 7% smaller cut one cycle's a hundredfold, and giving fragments that differ only in H their own sizes, in place of one, moved some onsets by over 200 K, in several functionals alike. Growth counts as the film's where it's near its composition, the precursor doesn't go on depositing with its residues, and no one foreign solid stays favoured, with over one atom a nm² of its foreign elements on the face, through all the doses (in unlimited growth, the precursor's) of the last cycle, or of most of the last ones where they swing. One usually is after some dose, so a real film may be impure. Growth doesn't count as self-limited where a longer dose of the precursor, or of a co-reactant with Al or Zn, was found to raise the deposit steeply, to several layers. All four functionals put every checked deposition from a halide, a carbonyl or RuO4 too far uphill, by about half of its enthalpy's mean size, so a lack of growth, or etching, may be false even where they agree. This model missed our pass mark against published processes (70% of each outcome right, and temperatures within 50 K, better than guessing their median and 75% in order). So did an earlier version, whose cases guided its changes. It ran at its own doses, on flat faces, and is fitted to no case, but wasn't built blind to any. Growth counted, self-limited or not, at any temperature that the paper tried, unless one foreign solid stayed favoured. The figures are rev-vdW-DF2's. Its new cases are too few for a pass. Of 6 processes that grew the metal, it grew it in 3, but all of those are just old cases with one more dose. In 6 that grew an oxide or a nitride, it grew no metal, but nothing else either. For 7 precursors, its temperatures of decomposition were a mean 219 K from the published ones (42% of the absolute temperature; +162 K with its sign), or 120 K (23%; +40 K) if their carbon can become graphite, against 85 K for guessing their median. Many of the published ones are only upper bounds, and one is disputed. On the old cases, which are no test of the changes, it grew the metal in 19 of the 24 that did (RPBE in 4, and rev-vdW-DF2 in 2 if every adsorbate crowds every other), and wrongly in 3 of the 11 that didn't. It was off by 78 K (16%; +58 K) in 18 lowest reported temperatures of growth, against 47 K for guessing, and by 267 K (50%; +255 K) in 8 of decomposition, or 126 K (24%; +37 K) with graphite, against 86 K. Temperatures outside 50 to 650 °C count as those ends, and without graphite 9 of the 15 precursors didn't decompose below 650 °C. Most of the processes that grew the metal burn the ligands of Ru, Rh or Ir, and none confirms the model's growth from a chloride, or of a silicide or an aluminide. The model also missed our pass mark on published processes for Co, Cu, Ni, Pt, W and four nitrides, with no silicide or aluminide among them. They were listed beforehand, but the model was then changed after runs on closely related cycles, and a few weren't calculated. In rev-vdW-DF2 it grew the metal in 13 of 15 that did (7 if every adsorbate crowds every other, and 4 in RPBE), though two of those were only a Cu precursor's own decomposition. The count stayed at 13 until more of nitrogen's steps were added, which made it 14, but that came after these results had been seen, so the gain is no test. It grew the metal in just 2 of 12 more that had been set aside as poorer tests. It grew a conducting nitride in 2 of 10 that did, and only from 450 °C. Of 28 that gave an oxide, another nitride or nothing, it wrongly grew the conductor in 11 (4 with that crowding), and nothing in 14. With O₂ or O₃ as the only co-reactant, all 12 processes of Co, Cu, Ni and W really gave oxides, but it gave the metal in 7. It was off by a mean 122 K (23% of the absolute temperature; +89 K with its sign) in 11 lowest reported temperatures of growth, most of all on the nitrides, against 79 K for guessing their median. In 11 temperatures of decomposition, many only bounds and none on Cu or Ni, it was off by 264 K (51%; +264 K), or 135 K (26%; +84 K) with graphite, against 66 K. Those figures count as 650 °C the 2 that didn't grow below that, and the 7 that didn't decompose (1 with graphite)."], "members": [{"member": "C49-TiSi₂(021)", "note": "None up to 923 K in RPBE. With shared crowding, 798 K. The precursor's carbon has no sink in the model's main runs, so any that stays shuts the face, and limits the growth by assumption. A lack of deposition by the precursor alone, or a window's upper end, is therefore no sign that it's stable. In the other limit, if its carbon can also become graphite with no barrier, which may be too easy, the precursor alone first goes on depositing at 475 °C in rev-vdW-DF2. Only bare C atoms and chains become graphite, so any other fragments can jam the face, and delay that by over 100 K. Near or below the simulated amounts of Cl*, DFT's layers rebuild the face or react, so their saturation is unsure, and a real face may go on reacting.", "rev-vdW-DF2": 598.0, "r²SCAN+rVV10": 598.0, "optB88-vdW": 573.0}, {"member": "C54-TiSi₂(111)", "note": "None up to 923 K in RPBE. The precursor's carbon has no sink in the model's main runs, so any that stays shuts the face, and limits the growth by assumption. A lack of deposition by the precursor alone, or a window's upper end, is therefore no sign that it's stable. In the other limit, if its carbon can also become graphite with no barrier, which may be too easy, the precursor alone first goes on depositing at 475 °C in rev-vdW-DF2. Only bare C atoms and chains become graphite, so any other fragments can jam the face, and delay that by over 100 K. Near or below the simulated amounts of C* and Cl*, DFT's layers rebuild the face or react, so their saturation is unsure, and a real face may go on reacting.", "rev-vdW-DF2": 623.0, "r²SCAN+rVV10": 648.0}, {"member": "C54-TiSi₂(131)", "note": "With shared crowding, 573 K. The precursor's carbon has no sink in the model's main runs, so any that stays shuts the face, and limits the growth by assumption. A lack of deposition by the precursor alone, or a window's upper end, is therefore no sign that it's stable. In the other limit, if its carbon can also become graphite with no barrier, which may be too easy, the precursor alone first goes on depositing at 425 °C in rev-vdW-DF2. Only bare C atoms and chains become graphite, so any other fragments can jam the face, and delay that by over 100 K. Near or below the simulated amounts of Cl*, DFT's layers rebuild the face or react, so their saturation is unsure, and a real face may go on reacting.", "rev-vdW-DF2": 423.0, "optB88-vdW": 423.0, "RPBE": 573.0}, {"member": "TiSi(210)", "note": "With shared crowding, 448 K. The precursor's carbon has no sink in the model's main runs, so any that stays shuts the face, and limits the growth by assumption. A lack of deposition by the precursor alone, or a window's upper end, is therefore no sign that it's stable. In the other limit, if its carbon can also become graphite with no barrier, which may be too easy, the precursor alone first goes on depositing at 350 °C in rev-vdW-DF2. Only bare C atoms and chains become graphite, so any other fragments can jam the face, and delay that by over 100 K.", "r²SCAN+rVV10": 448.0, "RPBE": 748.0}, {"member": "Ti₅Si₃(0001)", "note": "Perhaps lower in rev-vdW-DF2, r²SCAN+rVV10, optB88-vdW and RPBE. The precursor's carbon has no sink in the model's main runs, so any that stays shuts the face, and limits the growth by assumption. A lack of deposition by the precursor alone, or a window's upper end, is therefore no sign that it's stable. In the other limit, if its carbon can also become graphite with no barrier, which may be too easy, the precursor alone still stops up to 650 °C in rev-vdW-DF2. Other residues, or fragments that don't reach bare C, can still shut the face, so that is no sign of stability either.", "rev-vdW-DF2": 323.0, "r²SCAN+rVV10": 323.0, "optB88-vdW": 323.0, "RPBE": 323.0}]}, {"quantity": "the lowest temperature at which the precursor by itself goes on depositing if its carbon can also become graphite with no barrier, in K", "methods_and_checks": ["Our own mean-field simulations of thermal ALD on one face of the film, every 25 °C from 50 to 650 °C, with rate constants from plane-wave DFT: rev-vdW-DF2's structures and vibrations, and each functional's single points. Doses are 10 Pa of the precursor for 2 s and 100 Pa of each co-reactant for 10 s. optB88-vdW is close kin to rev-vdW-DF2, and RPBE has no dispersion, which can give a molecule a false barrier to landing. The model has only the film's own surface and buries free carbon only where a quantity says so, so it can miss the decomposition that ends a real window. It assumes that by-products never return, so that an uphill cycle can run, that a dose of Si or B limits itself, and that just one layer of a compound film can react in a cycle, and mixes freely. It also assumes that H and a co-reactant's own species don't crowd the precursor's, though in DFT's layers they do. Many windows rest on that, so a note gives rev-vdW-DF2's value with shared crowding where it differs. Each cycle has its own list of steps, whose choice can change a carbon-bearing precursor's growth hundreds of times, and decide whether there is any. A full layer can jam, since a step's products need their whole size in it, which can give a false lack of growth. Growth can be very sensitive to those sizes: making one residue 7% smaller cut one cycle's a hundredfold, and giving fragments that differ only in H their own sizes, in place of one, moved some onsets by over 200 K, in several functionals alike. Growth counts as the film's where it's near its composition, the precursor doesn't go on depositing with its residues, and no one foreign solid stays favoured, with over one atom a nm² of its foreign elements on the face, through all the doses (in unlimited growth, the precursor's) of the last cycle, or of most of the last ones where they swing. One usually is after some dose, so a real film may be impure. Growth doesn't count as self-limited where a longer dose of the precursor, or of a co-reactant with Al or Zn, was found to raise the deposit steeply, to several layers. All four functionals put every checked deposition from a halide, a carbonyl or RuO4 too far uphill, by about half of its enthalpy's mean size, so a lack of growth, or etching, may be false even where they agree. This model missed our pass mark against published processes (70% of each outcome right, and temperatures within 50 K, better than guessing their median and 75% in order). So did an earlier version, whose cases guided its changes. It ran at its own doses, on flat faces, and is fitted to no case, but wasn't built blind to any. Growth counted, self-limited or not, at any temperature that the paper tried, unless one foreign solid stayed favoured. The figures are rev-vdW-DF2's. Its new cases are too few for a pass. Of 6 processes that grew the metal, it grew it in 3, but all of those are just old cases with one more dose. In 6 that grew an oxide or a nitride, it grew no metal, but nothing else either. For 7 precursors, its temperatures of decomposition were a mean 219 K from the published ones (42% of the absolute temperature; +162 K with its sign), or 120 K (23%; +40 K) if their carbon can become graphite, against 85 K for guessing their median. Many of the published ones are only upper bounds, and one is disputed. On the old cases, which are no test of the changes, it grew the metal in 19 of the 24 that did (RPBE in 4, and rev-vdW-DF2 in 2 if every adsorbate crowds every other), and wrongly in 3 of the 11 that didn't. It was off by 78 K (16%; +58 K) in 18 lowest reported temperatures of growth, against 47 K for guessing, and by 267 K (50%; +255 K) in 8 of decomposition, or 126 K (24%; +37 K) with graphite, against 86 K. Temperatures outside 50 to 650 °C count as those ends, and without graphite 9 of the 15 precursors didn't decompose below 650 °C. Most of the processes that grew the metal burn the ligands of Ru, Rh or Ir, and none confirms the model's growth from a chloride, or of a silicide or an aluminide. The model also missed our pass mark on published processes for Co, Cu, Ni, Pt, W and four nitrides, with no silicide or aluminide among them. They were listed beforehand, but the model was then changed after runs on closely related cycles, and a few weren't calculated. In rev-vdW-DF2 it grew the metal in 13 of 15 that did (7 if every adsorbate crowds every other, and 4 in RPBE), though two of those were only a Cu precursor's own decomposition. The count stayed at 13 until more of nitrogen's steps were added, which made it 14, but that came after these results had been seen, so the gain is no test. It grew the metal in just 2 of 12 more that had been set aside as poorer tests. It grew a conducting nitride in 2 of 10 that did, and only from 450 °C. Of 28 that gave an oxide, another nitride or nothing, it wrongly grew the conductor in 11 (4 with that crowding), and nothing in 14. With O₂ or O₃ as the only co-reactant, all 12 processes of Co, Cu, Ni and W really gave oxides, but it gave the metal in 7. It was off by a mean 122 K (23% of the absolute temperature; +89 K with its sign) in 11 lowest reported temperatures of growth, most of all on the nitrides, against 79 K for guessing their median. In 11 temperatures of decomposition, many only bounds and none on Cu or Ni, it was off by 264 K (51%; +264 K), or 135 K (26%; +84 K) with graphite, against 66 K. Those figures count as 650 °C the 2 that didn't grow below that, and the 7 that didn't decompose (1 with graphite)."], "members": [{"member": "C49-TiSi₂(021)", "note": "No temperature can be given in RPBE. The precursor's carbon has no sink in the model's main runs, so any that stays shuts the face, and limits the growth by assumption. A lack of deposition by the precursor alone, or a window's upper end, is therefore no sign that it's stable. In the other limit, if its carbon can also become graphite with no barrier, which may be too easy, the precursor alone first goes on depositing at 475 °C in rev-vdW-DF2. Only bare C atoms and chains become graphite, so any other fragments can jam the face, and delay that by over 100 K. Near or below the simulated amounts of Cl*, DFT's layers rebuild the face or react, so their saturation is unsure, and a real face may go on reacting.", "rev-vdW-DF2": 748.0, "r²SCAN+rVV10": 623.0, "optB88-vdW": 573.0}, {"member": "C54-TiSi₂(111)", "note": "No temperature can be given in RPBE. With shared crowding, 923 K. The precursor's carbon has no sink in the model's main runs, so any that stays shuts the face, and limits the growth by assumption. A lack of deposition by the precursor alone, or a window's upper end, is therefore no sign that it's stable. In the other limit, if its carbon can also become graphite with no barrier, which may be too easy, the precursor alone first goes on depositing at 475 °C in rev-vdW-DF2. Only bare C atoms and chains become graphite, so any other fragments can jam the face, and delay that by over 100 K. Near or below the simulated amounts of C* and Cl*, DFT's layers rebuild the face or react, so their saturation is unsure, and a real face may go on reacting.", "rev-vdW-DF2": 748.0, "r²SCAN+rVV10": 773.0, "optB88-vdW": 723.0}, {"member": "C54-TiSi₂(131)", "note": "The precursor's carbon has no sink in the model's main runs, so any that stays shuts the face, and limits the growth by assumption. A lack of deposition by the precursor alone, or a window's upper end, is therefore no sign that it's stable. In the other limit, if its carbon can also become graphite with no barrier, which may be too easy, the precursor alone first goes on depositing at 425 °C in rev-vdW-DF2. Only bare C atoms and chains become graphite, so any other fragments can jam the face, and delay that by over 100 K. Near or below the simulated amounts of Cl*, DFT's layers rebuild the face or react, so their saturation is unsure, and a real face may go on reacting.", "rev-vdW-DF2": 698.0, "r²SCAN+rVV10": 748.0, "optB88-vdW": 698.0, "RPBE": 748.0}, {"member": "TiSi(210)", "note": "The precursor's carbon has no sink in the model's main runs, so any that stays shuts the face, and limits the growth by assumption. A lack of deposition by the precursor alone, or a window's upper end, is therefore no sign that it's stable. In the other limit, if its carbon can also become graphite with no barrier, which may be too easy, the precursor alone first goes on depositing at 350 °C in rev-vdW-DF2. Only bare C atoms and chains become graphite, so any other fragments can jam the face, and delay that by over 100 K.", "rev-vdW-DF2": 623.0, "r²SCAN+rVV10": 648.0, "optB88-vdW": 623.0, "RPBE": 773.0}, {"member": "Ti₅Si₃(0001)", "note": "No temperature can be given in rev-vdW-DF2, r²SCAN+rVV10, optB88-vdW and RPBE. The precursor's carbon has no sink in the model's main runs, so any that stays shuts the face, and limits the growth by assumption. A lack of deposition by the precursor alone, or a window's upper end, is therefore no sign that it's stable. In the other limit, if its carbon can also become graphite with no barrier, which may be too easy, the precursor alone still stops up to 650 °C in rev-vdW-DF2. Other residues, or fragments that don't reach bare C, can still shut the face, so that is no sign of stability either."}], "agreement": {"margin": 25.0, "all methods but RPBE": {"on_each_member's_sign": {"agree": 4, "disagree": 0}, "on_each_pair's_order": {"agree": 2, "disagree": 2, "too_close_to_tell": 2}}, "all methods": {"on_each_member's_sign": {"agree": 4, "disagree": 0}, "on_each_pair's_order": {"agree": 1, "disagree": 2, "too_close_to_tell": 3}}, "r²SCAN+rVV10 against rev-vdW-DF2": {"on_each_member's_sign": {"agree": 4, "disagree": 0}, "on_each_pair's_order": {"agree": 2, "disagree": 1, "too_close_to_tell": 3}, "mean_difference": -6.25, "mean_absolute_difference_as_percent_of_the_mean_size": 8.0, "mean_absolute_difference_in_changes_between_members_as_percent_of_their_mean_size": 123.5}, "optB88-vdW against rev-vdW-DF2": {"on_each_member's_sign": {"agree": 4, "disagree": 0}, "on_each_pair's_order": {"agree": 2, "disagree": 2, "too_close_to_tell": 2}, "mean_difference": -50.0, "mean_absolute_difference_as_percent_of_the_mean_size": 7.1, "mean_absolute_difference_in_changes_between_members_as_percent_of_their_mean_size": 129.4}, "RPBE against rev-vdW-DF2": {"on_each_member's_sign": {"agree": 2, "disagree": 0}, "on_each_pair's_order": {"agree": 0, "disagree": 0, "too_close_to_tell": 1}, "mean_difference": 100.0, "mean_absolute_difference_as_percent_of_the_mean_size": 15.1, "mean_absolute_difference_in_changes_between_members_as_percent_of_their_mean_size": 133.3}}}, {"quantity": "the width of the film's window of self-limited growth up to 400 °C, in K (25 for each temperature in it)", "methods_and_checks": ["Our own mean-field simulations of thermal ALD on one face of the film, every 25 °C from 50 to 650 °C, with rate constants from plane-wave DFT: rev-vdW-DF2's structures and vibrations, and each functional's single points. Doses are 10 Pa of the precursor for 2 s and 100 Pa of each co-reactant for 10 s. optB88-vdW is close kin to rev-vdW-DF2, and RPBE has no dispersion, which can give a molecule a false barrier to landing. The model has only the film's own surface and buries free carbon only where a quantity says so, so it can miss the decomposition that ends a real window. It assumes that by-products never return, so that an uphill cycle can run, that a dose of Si or B limits itself, and that just one layer of a compound film can react in a cycle, and mixes freely. It also assumes that H and a co-reactant's own species don't crowd the precursor's, though in DFT's layers they do. Many windows rest on that, so a note gives rev-vdW-DF2's value with shared crowding where it differs. Each cycle has its own list of steps, whose choice can change a carbon-bearing precursor's growth hundreds of times, and decide whether there is any. A full layer can jam, since a step's products need their whole size in it, which can give a false lack of growth. Growth can be very sensitive to those sizes: making one residue 7% smaller cut one cycle's a hundredfold, and giving fragments that differ only in H their own sizes, in place of one, moved some onsets by over 200 K, in several functionals alike. Growth counts as the film's where it's near its composition, the precursor doesn't go on depositing with its residues, and no one foreign solid stays favoured, with over one atom a nm² of its foreign elements on the face, through all the doses (in unlimited growth, the precursor's) of the last cycle, or of most of the last ones where they swing. One usually is after some dose, so a real film may be impure. Growth doesn't count as self-limited where a longer dose of the precursor, or of a co-reactant with Al or Zn, was found to raise the deposit steeply, to several layers. All four functionals put every checked deposition from a halide, a carbonyl or RuO4 too far uphill, by about half of its enthalpy's mean size, so a lack of growth, or etching, may be false even where they agree. This model missed our pass mark against published processes (70% of each outcome right, and temperatures within 50 K, better than guessing their median and 75% in order). So did an earlier version, whose cases guided its changes. It ran at its own doses, on flat faces, and is fitted to no case, but wasn't built blind to any. Growth counted, self-limited or not, at any temperature that the paper tried, unless one foreign solid stayed favoured. The figures are rev-vdW-DF2's. Its new cases are too few for a pass. Of 6 processes that grew the metal, it grew it in 3, but all of those are just old cases with one more dose. In 6 that grew an oxide or a nitride, it grew no metal, but nothing else either. For 7 precursors, its temperatures of decomposition were a mean 219 K from the published ones (42% of the absolute temperature; +162 K with its sign), or 120 K (23%; +40 K) if their carbon can become graphite, against 85 K for guessing their median. Many of the published ones are only upper bounds, and one is disputed. On the old cases, which are no test of the changes, it grew the metal in 19 of the 24 that did (RPBE in 4, and rev-vdW-DF2 in 2 if every adsorbate crowds every other), and wrongly in 3 of the 11 that didn't. It was off by 78 K (16%; +58 K) in 18 lowest reported temperatures of growth, against 47 K for guessing, and by 267 K (50%; +255 K) in 8 of decomposition, or 126 K (24%; +37 K) with graphite, against 86 K. Temperatures outside 50 to 650 °C count as those ends, and without graphite 9 of the 15 precursors didn't decompose below 650 °C. Most of the processes that grew the metal burn the ligands of Ru, Rh or Ir, and none confirms the model's growth from a chloride, or of a silicide or an aluminide. The model also missed our pass mark on published processes for Co, Cu, Ni, Pt, W and four nitrides, with no silicide or aluminide among them. They were listed beforehand, but the model was then changed after runs on closely related cycles, and a few weren't calculated. In rev-vdW-DF2 it grew the metal in 13 of 15 that did (7 if every adsorbate crowds every other, and 4 in RPBE), though two of those were only a Cu precursor's own decomposition. The count stayed at 13 until more of nitrogen's steps were added, which made it 14, but that came after these results had been seen, so the gain is no test. It grew the metal in just 2 of 12 more that had been set aside as poorer tests. It grew a conducting nitride in 2 of 10 that did, and only from 450 °C. Of 28 that gave an oxide, another nitride or nothing, it wrongly grew the conductor in 11 (4 with that crowding), and nothing in 14. With O₂ or O₃ as the only co-reactant, all 12 processes of Co, Cu, Ni and W really gave oxides, but it gave the metal in 7. It was off by a mean 122 K (23% of the absolute temperature; +89 K with its sign) in 11 lowest reported temperatures of growth, most of all on the nitrides, against 79 K for guessing their median. In 11 temperatures of decomposition, many only bounds and none on Cu or Ni, it was off by 264 K (51%; +264 K), or 135 K (26%; +84 K) with graphite, against 66 K. Those figures count as 650 °C the 2 that didn't grow below that, and the 7 that didn't decompose (1 with graphite)."], "members": [{"member": "C49-TiSi₂(021)", "note": "The precursor's carbon has no sink in the model's main runs, so any that stays shuts the face, and limits the growth by assumption. A lack of deposition by the precursor alone, or a window's upper end, is therefore no sign that it's stable. In the other limit, if its carbon can also become graphite with no barrier, which may be too easy, the precursor alone first goes on depositing at 475 °C in rev-vdW-DF2. Only bare C atoms and chains become graphite, so any other fragments can jam the face, and delay that by over 100 K. Near or below the simulated amounts of Cl* and SiCl*, DFT's layers rebuild the face or react, so their saturation is unsure, and a real face may go on reacting.", "rev-vdW-DF2": 0.0, "r²SCAN+rVV10": 0.0, "optB88-vdW": 0.0, "RPBE": 0.0}, {"member": "C54-TiSi₂(111)", "note": "The precursor's carbon has no sink in the model's main runs, so any that stays shuts the face, and limits the growth by assumption. A lack of deposition by the precursor alone, or a window's upper end, is therefore no sign that it's stable. In the other limit, if its carbon can also become graphite with no barrier, which may be too easy, the precursor alone first goes on depositing at 475 °C in rev-vdW-DF2. Only bare C atoms and chains become graphite, so any other fragments can jam the face, and delay that by over 100 K. Near or below the simulated amounts of C*, Cl* and Si*, DFT's layers rebuild the face or react, so their saturation is unsure, and a real face may go on reacting.", "rev-vdW-DF2": 0.0, "r²SCAN+rVV10": 0.0, "optB88-vdW": 0.0, "RPBE": 0.0}, {"member": "C54-TiSi₂(131)", "note": "The precursor's carbon has no sink in the model's main runs, so any that stays shuts the face, and limits the growth by assumption. A lack of deposition by the precursor alone, or a window's upper end, is therefore no sign that it's stable. In the other limit, if its carbon can also become graphite with no barrier, which may be too easy, the precursor alone first goes on depositing at 425 °C in rev-vdW-DF2. Only bare C atoms and chains become graphite, so any other fragments can jam the face, and delay that by over 100 K. Near or below the simulated amounts of Cl* and Si*, DFT's layers rebuild the face or react, so their saturation is unsure, and a real face may go on reacting.", "rev-vdW-DF2": 0.0, "r²SCAN+rVV10": 0.0, "optB88-vdW": 0.0, "RPBE": 0.0}, {"member": "TiSi(210)", "note": "The precursor's carbon has no sink in the model's main runs, so any that stays shuts the face, and limits the growth by assumption. A lack of deposition by the precursor alone, or a window's upper end, is therefore no sign that it's stable. In the other limit, if its carbon can also become graphite with no barrier, which may be too easy, the precursor alone first goes on depositing at 350 °C in rev-vdW-DF2. Only bare C atoms and chains become graphite, so any other fragments can jam the face, and delay that by over 100 K. ", "rev-vdW-DF2": 0.0, "r²SCAN+rVV10": 0.0, "optB88-vdW": 0.0, "RPBE": 0.0}, {"member": "Ti₅Si₃(0001)", "note": "The precursor's carbon has no sink in the model's main runs, so any that stays shuts the face, and limits the growth by assumption. A lack of deposition by the precursor alone, or a window's upper end, is therefore no sign that it's stable. In the other limit, if its carbon can also become graphite with no barrier, which may be too easy, the precursor alone still stops up to 650 °C in rev-vdW-DF2. Other residues, or fragments that don't reach bare C, can still shut the face, so that is no sign of stability either. In rev-vdW-DF2 at 250 to 400 °C a dose converts or removes nearly all of the main solid in the one layer within reach, so with a deeper reach it might go on.", "rev-vdW-DF2": 0.0, "r²SCAN+rVV10": 0.0, "optB88-vdW": 0.0, "RPBE": 0.0}], "agreement": {"margin": 25.0, "all methods but RPBE": {"on_each_member's_sign": {"agree": 0, "disagree": 0, "too_close_to_tell": 5}, "on_each_pair's_order": {"agree": 0, "disagree": 0, "too_close_to_tell": 10}}, "all methods": {"on_each_member's_sign": {"agree": 0, "disagree": 0, "too_close_to_tell": 5}, "on_each_pair's_order": {"agree": 0, "disagree": 0, "too_close_to_tell": 10}}, "r²SCAN+rVV10 against rev-vdW-DF2": {"on_each_member's_sign": {"agree": 0, "disagree": 0, "too_close_to_tell": 5}, "on_each_pair's_order": {"agree": 0, "disagree": 0, "too_close_to_tell": 10}, "mean_difference": 0.0, "mean_absolute_difference_as_percent_of_the_mean_size": null, "mean_absolute_difference_in_changes_between_members_as_percent_of_their_mean_size": null}, "optB88-vdW against rev-vdW-DF2": {"on_each_member's_sign": {"agree": 0, "disagree": 0, "too_close_to_tell": 5}, "on_each_pair's_order": {"agree": 0, "disagree": 0, "too_close_to_tell": 10}, "mean_difference": 0.0, "mean_absolute_difference_as_percent_of_the_mean_size": null, "mean_absolute_difference_in_changes_between_members_as_percent_of_their_mean_size": null}, "RPBE against rev-vdW-DF2": {"on_each_member's_sign": {"agree": 0, "disagree": 0, "too_close_to_tell": 5}, "on_each_pair's_order": {"agree": 0, "disagree": 0, "too_close_to_tell": 10}, "mean_difference": 0.0, "mean_absolute_difference_as_percent_of_the_mean_size": null, "mean_absolute_difference_in_changes_between_members_as_percent_of_their_mean_size": null}}}]}